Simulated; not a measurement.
{"formula": "Ba2GdAg5Se6", "space_group": "C2/m", "property": "magnetic ground state among collinear orders", "method": {"name": "r²SCAN+rVV10", "program": "dft", "known_error": "On compounds whose moments are Gd's in our tests, it told rightly whether a magnet has a net moment or is an antiferromagnet in 74 of 88, and gave a net moment to 14 of the 68 antiferromagnets. Its competing phases and elements may have used any of our builds. Put on one zero, their energies agreed within 0.13 meV per atom in nine of ten, but about one magnetic run in fifty ended in another state."}, "notes": ["The moments are spins alone, and a site's is that within a sphere whose radius is about 0.4 of its atom's shortest bond.", "The gap in r²SCAN+rVV10 is typically 20 to 30% too narrow, by our tests."], "caution": "Some of these results are doubtful; see the notes after them.", "structure": {"cell": {"a": 14.272, "b": 4.353, "c": 11.457, "beta": 93.36}, "sites": [["Ag", "2a", 0, 0, 0], ["Ag", "4i", 0.0242, 0, 0.2518], ["Ag", "4i", 0.3664, 0, 0.0371], ["Ba", "4i", 0.2516, 0, 0.709], ["Gd", "2d", 0, 0.5, 0.5], ["Se", "4i", 0.1309, 0, 0.4531], ["Se", "4i", 0.163, 0, 0.0966], ["Se", "4i", 0.417, 0, 0.2625]], "relaxed_in": "r²SCAN+rVV10", "starting_structure": "a guess, made by putting other elements into another crystal's structure, and relaxing or resizing it with learned potentials"}, "values": {"magnetic_order": "antiferromagnetic", "kind_of_order_is_decided_in_this_method": true, "net_moment_μB_per_formula_unit": 0.0, "site_moments_μB": {"Gd": [6.98, -6.98]}, "list_of_orders": [{"order": "the ground state's order (spins opposed in all of the Gd–Gd pairs at 4.35 Å, half at 7.46 Å and none at 11.46 Å)", "energy_meV_per_magnetic_atom": -0.8}, {"order": "spins opposed in all of the Gd–Gd pairs at 4.35 Å, half at 7.46 Å and all at 11.46 Å", "energy_meV_per_magnetic_atom": -0.8}, {"order": "spins opposed in none of the Gd–Gd pairs at 4.35 Å, all at 7.46 Å and all at 11.46 Å", "energy_meV_per_magnetic_atom": -0.1}, {"order": "spins opposed in none of the Gd–Gd pairs at 4.35 Å, none at 7.46 Å and all at 11.46 Å", "energy_meV_per_magnetic_atom": 0.0}, {"order": "parallel spins", "energy_meV_per_magnetic_atom": 0}]}, "ground_state": {"method": "r²SCAN+rVV10", "program": "dft", "energy_above_hull_meV_per_atom": 0}, "notes_on_the_results": {"notes": ["By their coarse meshes of k-points, the list's energies can be several meV off.", "The lowest orders that were compared lie within 1 meV per magnetic atom of each other, so in this method the crystal would order only below about 10 K, if at all, unless other pairs of spins couple more strongly.", "Spins are opposed in all of the Gd–Gd pairs at 4.35 Å. The spins form alternating (110) layers, 4.2 Å apart.", "This is the lowest state found from six collinear starts. The list's distances and energies, per Gd, are from rougher runs with fewer k-points, on the structure relaxed from parallel spins. With the full k-points, and relaxed only where that promised a gain, this state lies 0.7 meV per Gd below parallel spins. Relaxing this order promised next to no gain, so its structure is the one to which the parallel start relaxed. The list leaves out further states, from 0.0 up."]}}